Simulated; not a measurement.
{"material": "Re", "structure_type": "hcp", "space_group": "P6_3/mmc (194)", "method": "Plane-wave PAW DFT, on a perfect, fully ordered crystal. r²SCAN, PBEsol and RPBE each relaxed it at 0 K within its space group, and searched its primitive cell for a lower electronic or magnetic state. Each keeps its own lattice. The main method is r²SCAN, whose lattice and moments any further method takes, with no such search. Spin–orbit coupling is left out unless it's named. The values are thermal means at 295 K over the interpolated bands' Fermi surface, of both spins. ρλ is the resistivity times the mean free path if every state has the same path, and at equal specularity and reflection a lower one usually means that walls and grain boundaries cost less. Its mean is that of the mean conductivity. The ballistic conductance is per area of the named plane. Sheets are counted in the double-zone scheme where the space group sticks bands together. A separate HSE06 run did search for a lower state, and the doubts give its result. These values have no lab check of their own.", "conventional_cell_by_method": {"r²SCAN": {"a_A": 2.7583, "c_A": 4.462}, "PBEsol": {"a_A": 2.751, "c_A": 4.4421}, "RPBE": {"a_A": 2.7851, "c_A": 4.5003}}, "primitive_cell_in_r²SCAN": {"vectors_A": [[2.7583, 0.0, 0.0], [-1.3791, 2.3887, 0.0], [0.0, 0.0, 4.462]], "fractional_sites": [["Re", 0.3333, 0.6667, 0.75], ["Re", 0.6667, 0.3333, 0.25]]}, "doubts": ["Some of these results are doubtful; see the notes after them."], "by_method": {"r²SCAN": {"rho_lambda_1e-16_ohm_m2": {"along a": 7.23, "along c": 4.54, "mean": 6.04}, "ballistic_conductance_1e15_S_m2": {"(0001)": 1.51, "(10-10)": 1.11, "(11-20)": 1.11, "(10-11)": 1.21, "mean over all planes": 1.24}, "area_of_both_spins_per_A2": 50.6, "mean_speed_1e5_m_s": 7.22, "states_per_eV_and_atom": 0.705}, "PBEsol": {"rho_lambda_1e-16_ohm_m2": {"along a": 6.85, "along c": 4.47, "mean": 5.82}, "ballistic_conductance_1e15_S_m2": {"(0001)": 1.54, "(10-10)": 1.16, "(11-20)": 1.16, "(10-11)": 1.26, "mean over all planes": 1.29}, "area_of_both_spins_per_A2": 52.6, "mean_speed_1e5_m_s": 7.09, "states_per_eV_and_atom": 0.746}, "RPBE": {"rho_lambda_1e-16_ohm_m2": {"along a": 7.27, "along c": 4.6, "mean": 6.09}, "ballistic_conductance_1e15_S_m2": {"(0001)": 1.49, "(10-10)": 1.1, "(11-20)": 1.1, "(10-11)": 1.2, "mean over all planes": 1.23}, "area_of_both_spins_per_A2": 50.2, "mean_speed_1e5_m_s": 6.76, "states_per_eV_and_atom": 0.776}, "r²SCAN with spin–orbit coupling": {"rho_lambda_1e-16_ohm_m2": {"along a": 8.37, "along c": 7.15, "mean": 7.92}, "ballistic_conductance_1e15_S_m2": {"(0001)": 1.04, "(10-10)": 0.917, "(11-20)": 0.916, "(10-11)": 0.938, "mean over all planes": 0.947}, "area_of_both_spins_per_A2": 38.6, "mean_speed_1e5_m_s": 6.42, "states_per_eV_and_atom": 0.622}, "LAK": {"rho_lambda_1e-16_ohm_m2": {"along a": 7.94, "along c": 4.65, "mean": 6.42}, "ballistic_conductance_1e15_S_m2": {"(0001)": 1.46, "(10-10)": 1.02, "(11-20)": 1.02, "(10-11)": 1.13, "mean over all planes": 1.17}, "area_of_both_spins_per_A2": 47.6, "mean_speed_1e5_m_s": 7.08, "states_per_eV_and_atom": 0.671}, "TASK": {"rho_lambda_1e-16_ohm_m2": {"along a": 7.23, "along c": 4.53, "mean": 6.03}, "ballistic_conductance_1e15_S_m2": {"(0001)": 1.51, "(10-10)": 1.11, "(11-20)": 1.11, "(10-11)": 1.21, "mean over all planes": 1.24}, "area_of_both_spins_per_A2": 50.7, "mean_speed_1e5_m_s": 7.62, "states_per_eV_and_atom": 0.665}, "HSE06": {"rho_lambda_1e-16_ohm_m2": {"along a": 7.8, "along c": 4.57, "mean": 6.31}, "ballistic_conductance_1e15_S_m2": {"(0001)": 1.48, "(10-10)": 1.04, "(11-20)": 1.04, "(10-11)": 1.15, "mean over all planes": 1.19}, "area_of_both_spins_per_A2": 48.4, "mean_speed_1e5_m_s": 8.07, "states_per_eV_and_atom": 0.591}}, "mean_rho_lambda": {"range_across_methods_as_percent_of_their_mean": 33.0, "over_copper's_in_the_same_functional": {"r²SCAN": 0.918, "PBEsol": 0.892, "RPBE": 0.88, "r²SCAN with spin–orbit coupling": 1.2, "LAK": 0.975, "TASK": 0.918, "HSE06": 0.959}}, "sheets_in_r²SCAN_at_0_K_with_at_least_1_percent_of_the_area": [{"copies": 1, "form": "open", "percent_of_the_area": 72.0, "mean_speed_1e5_m_s": 6.78}, {"copies": 1, "form": "closed, around electrons", "percent_of_the_area": 8.0, "mean_speed_1e5_m_s": 5.14}, {"copies": 6, "form": "closed, around holes", "percent_of_the_area": 18.0, "mean_speed_1e5_m_s": 10.1}, {"copies": 1, "form": "closed, around holes", "percent_of_the_area": 1.2, "mean_speed_1e5_m_s": 7.38}], "percent_of_the_projected_states_within_0.1_eV_of_the_Fermi_level_in_r²SCAN": {"Re s": 5, "Re p": 7, "Re d": 88}, "notes_on_the_results": {"doubts": ["Its lattice has imaginary harmonic phonons at 295 K in r²SCAN, of up to 1.3i meV. Whether the real crystal keeps this structure wasn't calculated.", "In HSE06 the program warned of a possible lower state, with a gap or unpaired spins, though true metals can get that warning too. A search of the primitive cell found none."]}, "run_times": ["r²SCAN relaxation of the crystal, with a search for lower electronic states, in the DFT code (2 atoms): 22 s on 16 vCPUs (AMD EPYC).", "PBEsol relaxation of the crystal, with a search for lower electronic states, in the DFT code (2 atoms): 23 s on 32 vCPUs (AMD EPYC).", "RPBE relaxation of the crystal, with a search for lower electronic states, in the DFT code (2 atoms): 24 s on 32 vCPUs (AMD EPYC).", "r²SCAN Fermi surface, in the DFT code (2 atoms): 9 s on 16 vCPUs (AMD EPYC).", "PBEsol Fermi surface, in the DFT code (2 atoms): 7 s on 16 vCPUs (AMD EPYC).", "RPBE Fermi surface, in the DFT code (2 atoms): 10 s on 16 vCPUs (AMD EPYC).", "r²SCAN with spin–orbit coupling Fermi surface, in the DFT code (2 atoms): 15 s on 16 vCPUs (AMD EPYC).", "LAK Fermi surface, in the DFT code (2 atoms): 10 s on 16 vCPUs (AMD EPYC).", "TASK Fermi surface, in the DFT code (2 atoms): 10 s on 16 vCPUs (AMD EPYC).", "HSE06 Fermi surface, in the DFT code (2 atoms): 15 s on 16 vCPUs (AMD EPYC).", "HSE06 Fermi surface after a search for lower electronic states, in the DFT code (2 atoms): 87 s on 16 vCPUs (Intel Xeon)."]}